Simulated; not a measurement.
{"formula": "V5Rh6Si", "space_group": "Immm", "property": "Bader charges", "method": {"name": "r²SCAN, with Bader's analysis of the density", "program": "our DFT code", "known_error": "In our tests on over 100 crystals, our DFT code's and VASP's mean charges of an element differed by 0.01 e in the median, and by about 0.3 e at most, in perchlorates, where our DFT code's match a calculation with all the electrons."}, "notes": ["Sites are numbered by element in the order of the structure's list, and are given only where an element's atoms differ by 0.05 e or more.", "A Bader charge is not an oxidation state: in a salt it's usually smaller, and in an alloy it also counts how the atoms share the space.", "Our own script averages the atoms' charges, and gives any maximum of the density on a bond between two like atoms of a non-metal or metalloid to those atoms.", "Electrons between the atoms, as in an electride, count as an atom's unless the density has a maximum there.", "The remaining notes are on the crystal's structure and ground state.", "r²SCAN can give a metal moments that are too large, or that the real one lacks, and can choose the wrong order."], "structure": {"cell": {"a": 3.99, "b": 6.927, "c": 11.631}, "sites": [["V", "2a", 0, 0, 0], ["V", "4i", 0, 0, 0.3075], ["V", "4j", 0.5, 0, 0.1428], ["Rh", "4h", 0, 0.2095, 0.5], ["Rh", "8l", 0, 0.276, 0.1678], ["Si", "2d", 0.5, 0, 0.5]], "relaxed_in": "r²SCAN", "starting_structure": "a guess, made by putting other elements into another crystal's structure, and relaxing or resizing it with learned potentials"}, "values": {"mean_charges_e": {"V": 1.06, "Rh": -1.0, "Si": 0.69}, "charges_of_unlike_sites_e": {"V1": 0.9, "V2": 1.2, "V3": 1.0}, "mean_basin_volumes_Å3": {"V": 9.9, "Rh": 16.9, "Si": 10.1}}, "ground_state": {"method": "r²SCAN", "program": "our DFT code", "energy_above_hull_meV_per_atom": 0, "magnetic_order": "antiferromagnetic"}, "run_times": {"this_property": ["Our DFT code, r²SCAN single point with Bader charges (24 atoms, 270 k-points, spin-polarised): 85 s on 16 vCPUs (AMD EPYC)."]}}